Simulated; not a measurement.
{"material": "P-3m1 CaMg₂Bi₂(0001) on P4/nmm NdSF(001)", "family": "junctions of semiconductors and insulators", "design": {"substrate": "NdSF", "film": "CaMg2Bi2", "fit": 1}, "method": "One abrupt interface between two stoichiometric slabs in vacuum, at 0 K, with the film strained to the substrate. Indices are on the axes of each space group's standard setting. Each crystal was relaxed beforehand in r²SCAN+rVV10 in VASP. The learned potential PET-MAD ranked its faces and endings, and with D3 chose the arrangement, and but for magnetic metals and some other magnets set the film's thinning and inner displacements and each slab's far face, which DFT holds as they are. r²SCAN+rVV10 in our DFT code (PAW, 480 eV, dipole correction) relaxed up to 6 Å on each side of the interface, and the same atoms of each slab alone, for up to three pairs of endings. The values are those of the pair with the highest work of separation less the cost of its two cuts, which is the potential's less what the bare slabs gain in DFT. Band edges are those of the unstrained bulk crystals in HSE06, plus any spin–orbit shift, lined up by the atoms' potentials in each slab's middle, and followed to the interface along any field there. The spin–orbit shifts of CaMg₂Bi₂ are HSE06's own, on that build. They're how far the whole zone's edges move, against the mean potential, when the coupling is turned on. The spin–orbit shifts of NdSF are from r²SCAN in VASP.", "check_against_measurements": {"summary": "The valence offsets were compared with published measurements on 103 pairs, whatever face was measured, and the conduction offsets on 40, many of them derived from measured gaps. They were 0.91 and 0.93 eV off (root mean square). Half of the valence offsets were within 0.38 eV, but 19 missed by over 1 eV, and the worst by 3.9 eV. Sorted afterwards, those with a face that is said to be made neutral by a partly filled plane, or with a warning of a field, did no better than predicting no change, and those with a gap of over 6 eV were about 1.2 eV off. The work and the dipole are unchecked. About a fifth of the library was added after this comparison: most of its magnets, ordered alloys and semimetals, every crystal of over 24 atoms, and those with Pr, Nd or a noble gas.", "properties": {"valence offset": {"bar": "missed, with a mean error in a change of 0.92 eV, against a bar of 0.35 and 1.76 for predicting no change", "least_change_taken_as_resolved": "0.95 eV"}, "conduction offset": {"bar": "missed, with a mean error in a change of 0.70 eV, against a bar of 0.35 and 1.42 for predicting no change", "least_change_taken_as_resolved": "0.95 eV"}}}, "warnings": ["The 4f electrons of Nd are held in the core, as for a trivalent atom, by pslibrary's PAW files with an added f projector that was set by agreement with VASP.", "In real NdSF, 4f levels can lie inside this gap, which may then be narrower, and neither code has them.", "Nothing tests how far the two crystals would react in time, or whether this interface could be grown. Other faces, endings or oxygen contents can give very different values."], "caution": "Some of these results are doubtful; see the notes after them.", "substrate": {"formula": "NdSF", "space_group": "P4/nmm", "lattice_lengths_A": [3.932, 3.932, 6.899], "face": "(001)", "cells_in_the_ending": 1, "outer_planes_before_relaxing": "S, Nd at 0.9 Å, F₂ at 2.4 Å", "on_the_relaxed_bare_face": "each element's outermost atom lies at a depth of 0.0 Å for S, 0.9 Å for Nd and 2.5 Å for F", "hse06_gap_eV": 2.05, "r2scan_rvv10_gap_without_spin_orbit_coupling_eV": 1.61, "spin_orbit_coupling_included": true, "bare_ionisation_energy_eV": 6.93, "bare_electron_affinity_eV": 4.88}, "film": {"formula": "CaMg2Bi2", "space_group": "P-3m1", "lattice_lengths_A": [4.734, 4.734, 7.651], "face": "(0001)", "cells_in_the_ending": 1, "outer_planes_before_relaxing": "Mg, Bi at 1.0 Å, Ca at 2.8 Å", "on_the_relaxed_bare_face": "each element's outermost atom lies at a depth of 0.0 Å for Mg, 0.7 Å for Bi and 2.7 Å for Ca", "note": "The lattice lengths are the unstrained crystal's, and the bare levels the strained film's.", "hse06_gap_eV": 0.5, "r2scan_rvv10_gap_without_spin_orbit_coupling_eV": 1.05, "spin_orbit_coupling_included": true, "bare_ionisation_energy_eV": 2.92, "bare_electron_affinity_eV": 2.42}, "fit": "5 cells of CaMg₂Bi₂(0001) on 6 of NdSF(001), with [1-100] along [100], in 92.8 Å² and 183 atoms; the film is strained by −0.3% and −4.1% in the plane and +1.5% along its normal", "values": {"valence_offset_eV": null, "conduction_offset_eV": null, "work_of_separation_J_per_m2": 0.76, "shortest_distance_across_A": 2.5, "interface_dipole_eV": null, "alignment": null}, "standard_errors": {"valence_offset_eV": null, "conduction_offset_eV": null, "interface_dipole_eV": null}, "definitions": {"valence_offset_eV": "The film's valence edge less the substrate's.", "conduction_offset_eV": "The film's conduction edge less the substrate's.", "work_of_separation_J_per_m2": "The energy to part the interface into two relaxed slabs, with the film still strained.", "shortest_distance_across_A": "The shortest distance between an atom of the substrate and one of the film.", "interface_dipole_eV": "How far joining raises the film's levels against the substrate's, from where a common vacuum level puts them.", "standard_errors": "Rough allowances for tied endings, a field in a slab, charge in r²SCAN's bands or a semimetal's gap on the k-mesh. They aren't statistical, and leave out the method's own error."}, "search": ["the learned potential PET-MAD, with D3's dispersion, relaxed 32 placings, and has a work of separation of 0.86 J/m² for this one", "NdSF ends, before relaxing and in one cell of its face, in S, Nd at 0.9 Å, F₂ at 2.4 Å", "CaMg₂Bi₂ ends, before relaxing and in one cell of its face, in Mg, Bi at 1.0 Å, Ca at 2.8 Å", "the potential has no spin, and was given La in place of Nd"], "other_endings": [], "bonding": "shortest distance across 2.50 Å (Mg–S, the film's atom first); contacts within 1.17 times their covalent radii and 0.7 Å of both atoms' shortest: Mg–S 5.4 per nm² at 2.50–2.68 Å", "structure": {"cell_A": [[-7.864, 0.0, 0.0], [-3.932, -11.796, 0.0], [0.0, 0.0, 56.0]], "symbols": "S Nd F F Nd S S Nd F F Nd S S Nd F F Nd S S Nd F F Nd S S Nd F F Nd S S Nd F F Nd S S Nd F F Nd S S Nd F F Nd S S Nd F F Nd S S Nd F F Nd S S Nd F F Nd S S Nd F F Nd S S Nd F F Nd S S Nd F F Nd S S Nd F F Nd S S Nd F F Nd S S Nd F F Nd S S Nd F F Nd S Mg Bi Ca Bi Mg Mg Bi Ca Bi Mg Mg Bi Ca Bi Mg Mg Bi Ca Bi Mg Mg Bi Ca Bi Mg Mg Bi Ca Bi Mg Mg Bi Ca Bi Mg Mg Bi Ca Bi Mg Mg Bi Ca Bi Mg Mg Bi Ca Bi Mg Mg Bi Ca Bi Mg Mg Bi Ca Bi Mg Mg Bi Ca Bi Mg Mg Bi Ca Bi Mg Mg Bi Ca Bi Mg", "substrate_atoms": 108, "positions_from_the_learned_potential_A": [[-5.89, -7.86, 6.64], [-7.86, -5.9, 7.6], [-7.86, -7.87, 9.26], [-5.89, -5.9, 9.25], [-5.9, -7.87, 10.89], [-7.86, -5.9, 11.79], [-5.9, -7.86, 13.84], [-7.86, -5.9, 14.7], [-7.86, -7.86, 16.27], [-5.9, -5.9, 16.27], [-5.9, -7.86, 17.84], [-7.86, -5.9, 18.69], [-5.9, -7.86, 20.74], [-7.86, -5.9, 21.6], [-7.85, -7.84, 23.31], [-5.89, -5.89, 23.34], [-5.89, -7.88, 24.94], [-7.86, -5.85, 25.9], [-5.89, -3.93, 6.64], [-7.86, -1.97, 7.6], [-7.86, -3.94, 9.26], [-5.89, -1.97, 9.25], [-5.9, -3.93, 10.89], [-7.86, -1.97, 11.79], [-5.9, -3.93, 13.84], [-7.86, -1.97, 14.7], [-7.86, -3.93, 16.27], [-5.9, -1.97, 16.27], [-5.9, -3.93, 17.84], [-7.86, -1.97, 18.69], [-5.9, -3.93, 20.74], [-7.87, -1.97, 21.59], [-7.86, -3.91, 23.35], [-5.89, -1.99, 23.32], [-5.89, -3.93, 24.93], [-7.84, -1.86, 25.94], [-9.83, -7.86, 6.64], [-3.93, -5.9, 7.6], [-3.93, -7.87, 9.26], [-9.83, -5.9, 9.25], [-9.83, -7.87, 10.89], [-3.93, -5.9, 11.79], [-9.83, -7.86, 13.84], [-3.93, -5.9, 14.7], [-3.93, -7.86, 16.27], [-1.97, -5.9, 16.27], [-9.83, -7.86, 17.84], [-3.93, -5.9, 18.69], [-9.83, -7.86, 20.74], [-3.94, -5.9, 21.59], [-3.94, -7.85, 23.28], [-9.82, -5.88, 23.32], [-9.85, -7.88, 24.82], [-3.9, -6.0, 25.93], [-1.96, -3.93, 6.64], [-3.93, -1.97, 7.6], [-3.93, -3.94, 9.26], [-1.96, -1.97, 9.25], [-1.97, -3.93, 10.89], [-3.93, -1.97, 11.79], [-1.97, -3.93, 13.84], [-3.93, -1.97, 14.7], [-3.93, -3.93, 16.27], [-1.97, -1.97, 16.27], [-1.97, -3.93, 17.84], [-3.93, -1.97, 18.69], [-1.97, -3.93, 20.74], [-3.93, -1.97, 21.6], [-3.92, -3.96, 23.35], [-1.96, -1.98, 23.34], [-1.96, -3.93, 24.94], [-3.93, -2.01, 25.89], [-1.96, -0.0, 6.64], [-7.86, -9.84, 7.6], [-3.93, -0.0, 9.26], [-5.89, -9.83, 9.25], [-1.97, -0.0, 10.89], [-7.86, -9.83, 11.79], [-1.97, 0.0, 13.84], [-7.86, -9.83, 14.7], [-3.93, 0.0, 16.27], [-5.9, -9.83, 16.27], [-1.97, 0.0, 17.84], [-7.86, -9.83, 18.69], [-1.97, 0.0, 20.74], [-7.85, -9.83, 21.58], [-3.92, -0.02, 23.31], [-5.92, -9.83, 23.29], [-5.89, -11.78, 24.94], [-7.88, -9.83, 25.82], [-5.89, -0.0, 6.64], [-3.93, -9.84, 7.6], [-7.86, -0.0, 9.26], [-9.83, -9.83, 9.25], [-5.9, -0.0, 10.89], [-3.93, -9.83, 11.79], [-5.9, 0.0, 13.84], [-3.93, -9.83, 14.7], [0.0, 0.0, 16.27], [-9.83, -9.83, 16.27], [-5.9, 0.0, 17.84], [-3.93, -9.83, 18.69], [-5.9, 0.0, 20.74], [-3.94, -9.83, 21.59], [-7.87, -0.01, 23.28], [-9.82, -9.83, 23.26], [-9.85, -11.78, 24.82], [-3.94, -9.83, 25.8], [-6.37, -2.73, 49.36], [-7.63, -0.38, 48.64], [-5.01, -0.38, 46.65], [-6.31, -2.73, 44.76], [-7.59, -0.37, 43.73], [-6.34, -2.73, 41.78], [-7.62, -0.37, 40.75], [-5.0, -0.37, 38.87], [-6.31, -2.73, 36.99], [-7.59, -0.37, 35.96], [-6.34, -2.73, 34.01], [-7.6, -0.37, 33.01], [-4.99, -0.36, 31.02], [-6.27, -2.87, 29.32], [-7.55, -0.57, 28.26], [-2.43, -5.09, 49.36], [-3.7, -2.74, 48.64], [-1.08, -2.73, 46.65], [-2.38, -5.09, 44.76], [-3.65, -2.73, 43.73], [-2.41, -5.09, 41.78], [-3.69, -2.73, 40.75], [-1.07, -2.73, 38.87], [-2.38, -5.09, 36.99], [-3.65, -2.73, 35.96], [-2.41, -5.09, 34.01], [-3.69, -2.73, 33.0], [-1.05, -2.68, 31.1], [-2.33, -4.95, 29.31], [-3.67, -2.61, 28.32], [-10.3, -9.81, 49.36], [-3.7, -7.46, 48.64], [-8.94, -7.45, 46.65], [-10.24, -9.81, 44.76], [-3.65, -7.45, 43.73], [-10.27, -9.81, 41.78], [-3.69, -7.45, 40.75], [-8.93, -7.45, 38.87], [-10.24, -9.81, 36.99], [-3.65, -7.45, 35.96], [-10.27, -9.81, 34.01], [-3.67, -7.46, 33.01], [-8.92, -7.46, 31.02], [-10.27, -9.81, 29.19], [-3.62, -7.25, 28.26], [-6.37, -7.45, 49.36], [-7.63, -5.1, 48.64], [-5.01, -5.09, 46.65], [-6.31, -7.45, 44.76], [-7.59, -5.09, 43.73], [-6.34, -7.45, 41.78], [-7.62, -5.09, 40.75], [-5.0, -5.09, 38.87], [-6.31, -7.45, 36.99], [-7.59, -5.09, 35.96], [-6.34, -7.45, 34.01], [-7.62, -5.1, 33.0], [-4.98, -5.15, 31.1], [-6.24, -7.53, 29.2], [-7.6, -5.22, 28.32], [-2.43, -0.37, 49.36], [-7.63, -9.81, 48.64], [-5.01, -9.81, 46.65], [-2.38, -0.37, 44.76], [-7.59, -9.81, 43.73], [-2.41, -0.37, 41.78], [-7.62, -9.81, 40.75], [-5.0, -9.81, 38.87], [-2.38, -0.37, 36.99], [-7.59, -9.81, 35.96], [-2.41, -0.37, 34.01], [-7.62, -9.81, 33.0], [-4.97, -9.81, 31.08], [-2.31, -0.31, 29.2], [-7.63, -9.81, 28.29]], "relaxed_positions_A": [[-5.89, -7.86, 6.64], [-7.86, -5.9, 7.6], [-7.86, -7.87, 9.26], [-5.89, -5.9, 9.25], [-5.9, -7.87, 10.89], [-7.86, -5.9, 11.79], [-5.9, -7.86, 13.84], [-7.86, -5.9, 14.7], [-7.86, -7.86, 16.27], [-5.9, -5.9, 16.27], [-5.9, -7.86, 17.84], [-7.86, -5.9, 18.69], [-5.9, -7.86, 20.74], [-7.86, -5.89, 21.57], [-7.86, -7.84, 23.21], [-5.9, -5.88, 23.23], [-5.89, -7.88, 24.76], [-7.86, -5.85, 25.71], [-5.89, -3.93, 6.64], [-7.86, -1.97, 7.6], [-7.86, -3.94, 9.26], [-5.89, -1.97, 9.25], [-5.9, -3.93, 10.89], [-7.86, -1.97, 11.79], [-5.9, -3.93, 13.84], [-7.86, -1.97, 14.7], [-7.86, -3.93, 16.27], [-5.9, -1.97, 16.27], [-5.9, -3.93, 17.84], [-7.86, -1.97, 18.69], [-5.9, -3.93, 20.74], [-7.87, -1.97, 21.57], [-7.86, -3.9, 23.25], [-5.89, -1.98, 23.22], [-5.9, -3.92, 24.78], [-7.85, -1.85, 25.74], [-9.83, -7.86, 6.64], [-3.93, -5.9, 7.6], [-3.93, -7.87, 9.26], [-9.83, -5.9, 9.25], [-9.83, -7.87, 10.89], [-3.93, -5.9, 11.79], [-9.83, -7.86, 13.84], [-3.93, -5.9, 14.7], [-3.93, -7.86, 16.27], [-1.97, -5.9, 16.27], [-9.83, -7.86, 17.84], [-3.93, -5.9, 18.69], [-9.83, -7.86, 20.74], [-3.94, -5.9, 21.57], [-3.93, -7.85, 23.16], [-9.82, -5.88, 23.22], [-9.85, -7.88, 24.68], [-3.91, -6.01, 25.73], [-1.96, -3.93, 6.64], [-3.93, -1.97, 7.6], [-3.93, -3.94, 9.26], [-1.96, -1.97, 9.25], [-1.97, -3.93, 10.89], [-3.93, -1.97, 11.79], [-1.97, -3.93, 13.84], [-3.93, -1.97, 14.7], [-3.93, -3.93, 16.27], [-1.97, -1.97, 16.27], [-1.97, -3.93, 17.84], [-3.93, -1.97, 18.69], [-1.97, -3.93, 20.74], [-3.93, -1.97, 21.57], [-3.93, -3.97, 23.25], [-1.97, -1.98, 23.23], [-1.96, -3.94, 24.78], [-3.93, -2.01, 25.7], [-1.96, -0.0, 6.64], [-7.86, -9.84, 7.6], [-3.93, -0.0, 9.26], [-5.89, -9.83, 9.25], [-1.97, -0.0, 10.89], [-7.86, -9.83, 11.79], [-1.97, 0.0, 13.84], [-7.86, -9.83, 14.7], [-3.93, 0.0, 16.27], [-5.9, -9.83, 16.27], [-1.97, 0.0, 17.84], [-7.86, -9.83, 18.69], [-1.97, 0.0, 20.74], [-7.86, -9.83, 21.55], [-3.93, -0.02, 23.21], [-5.94, -9.83, 23.16], [-5.89, -11.78, 24.76], [-7.87, -9.83, 25.64], [-5.89, -0.0, 6.64], [-3.93, -9.84, 7.6], [-7.86, -0.0, 9.26], [-9.83, -9.83, 9.25], [-5.9, -0.0, 10.89], [-3.93, -9.83, 11.79], [-5.9, 0.0, 13.84], [-3.93, -9.83, 14.7], [0.0, 0.0, 16.27], [-9.83, -9.83, 16.27], [-5.9, 0.0, 17.84], [-3.93, -9.83, 18.69], [-5.9, 0.0, 20.74], [-3.94, -9.83, 21.56], [-7.87, -0.01, 23.16], [-9.81, -9.83, 23.16], [-9.85, -11.78, 24.68], [-3.96, -9.83, 25.58], [-6.35, -2.74, 49.26], [-7.62, -0.38, 48.54], [-5.0, -0.38, 46.55], [-6.3, -2.74, 44.66], [-7.57, -0.38, 43.63], [-6.33, -2.74, 41.68], [-7.61, -0.38, 40.66], [-4.99, -0.38, 38.78], [-6.3, -2.74, 36.9], [-7.57, -0.38, 35.87], [-6.33, -2.74, 33.92], [-7.59, -0.37, 32.9], [-4.98, -0.37, 30.92], [-6.27, -2.9, 29.12], [-7.58, -0.6, 28.09], [-2.42, -5.1, 49.26], [-3.69, -2.74, 48.54], [-1.07, -2.74, 46.55], [-2.36, -5.1, 44.66], [-3.64, -2.74, 43.63], [-2.4, -5.1, 41.68], [-3.67, -2.74, 40.66], [-1.05, -2.74, 38.78], [-2.36, -5.1, 36.9], [-3.64, -2.74, 35.87], [-2.4, -5.1, 33.92], [-3.68, -2.73, 32.9], [-1.03, -2.7, 31.0], [-2.33, -4.94, 29.13], [-3.67, -2.58, 28.15], [-10.29, -9.82, 49.26], [-3.69, -7.46, 48.54], [-8.93, -7.46, 46.55], [-10.23, -9.82, 44.66], [-3.64, -7.46, 43.63], [-10.26, -9.81, 41.68], [-3.67, -7.46, 40.66], [-8.92, -7.46, 38.78], [-10.23, -9.82, 36.9], [-3.64, -7.46, 35.87], [-10.26, -9.81, 33.92], [-3.66, -7.46, 32.9], [-8.91, -7.47, 30.92], [-10.29, -9.82, 28.98], [-3.65, -7.23, 28.09], [-6.35, -7.46, 49.26], [-7.62, -5.1, 48.54], [-5.0, -5.1, 46.55], [-6.3, -7.46, 44.66], [-7.57, -5.1, 43.63], [-6.33, -7.46, 41.68], [-7.61, -5.1, 40.66], [-4.99, -5.1, 38.78], [-6.3, -7.46, 36.9], [-7.57, -5.1, 35.87], [-6.33, -7.46, 33.92], [-7.61, -5.1, 32.9], [-4.96, -5.14, 31.0], [-6.24, -7.54, 29.07], [-7.6, -5.25, 28.15], [-2.42, -0.38, 49.26], [-7.62, -9.82, 48.54], [-5.0, -9.82, 46.55], [-2.36, -0.38, 44.66], [-7.57, -9.82, 43.63], [-2.4, -0.38, 41.68], [-7.61, -9.82, 40.66], [-4.99, -9.82, 38.78], [-2.36, -0.38, 36.9], [-7.57, -9.82, 35.87], [-2.4, -0.38, 33.92], [-7.61, -9.81, 32.89], [-4.96, -9.81, 30.99], [-2.31, -0.3, 29.07], [-7.62, -9.82, 28.13]], "largest_force_eV_per_A": 0.037}, "notes_on_the_results": {"warnings": ["The slab of NdSF carries a field. The values are less sure for that.", "The comparison with measurements had no search of the whole zone, and took every spin–orbit shift from r²SCAN, so it doesn't test how the edges of CaMg₂Bi₂ are found here."], "why_null": "Values of valence_offset_eV, conduction_offset_eV, interface_dipole_eV and alignment that aren't known to be sound are left out."}, "run_times": ["structure search with the learned potential PET-MAD and D3 (183 atoms): 222 s on 16 vCPUs (AMD EPYC).", "r²SCAN+rVV10 potentials and edges of a bulk crystal in our DFT code, 2 runs (5 to 6 atoms): 4 to 5 s each on 16 vCPUs (AMD EPYC).", "HSE06 band edges of a bulk crystal in our DFT code (6 atoms): 16 s on 16 vCPUs (AMD EPYC).", "HSE06 band edges of a bulk crystal in our DFT code (5 atoms): 15 s on 16 vCPUs (AMD EPYC).", "r²SCAN+rVV10 relaxation of a slab in our DFT code, 3 runs (75 to 183 atoms): 25 to 667 s each on 16 vCPUs (AMD EPYC, Intel Xeon).", "r²SCAN+rVV10 single point of a slab in our DFT code, 3 runs (75 to 183 atoms): 26 to 423 s each on 16 vCPUs (AMD EPYC, Intel Xeon).", "HSE06 band edges of NdSF, at listed points and over the zone, in our DFT code (6 atoms): 10 s on 16 vCPUs (AMD EPYC).", "HSE06 band edges of CaMg₂Bi₂, at listed points and over the zone, in our DFT code (5 atoms): 13 s on 16 vCPUs (AMD EPYC).", "HSE06 band edges of CaMg₂Bi₂ over the zone, without and with spin–orbit coupling, each started from r²SCAN, in our DFT code (5 atoms): 109 s on 16 vCPUs (Intel Xeon)."]}